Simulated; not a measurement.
{"series": "Wet etching by HO₂⁻, as an oxidant, with 3 further water molecules: Si(GeH₃)–GeH₃, with H or OH on the centre", "what_changes": "the number of OH groups on the centre", "about": "These values are gathered from the members' own records, and the series may have further members that aren't given here. A pair of members is compared in the methods that have both. The methods disagree on it if two put it in opposite orders, each by more than any stated margin, and it's otherwise too close to tell if one is within that margin. Signs are counted likewise. A percentage is null where the mean size is within the margin. Agreement between methods doesn't show that they're right.", "quantities": [{"quantity": "the free-energy barrier at 25 °C, in kJ/mol, as the largest rise from the separate reactants, their complex or an intermediate", "methods_and_checks": ["Each cluster is a free molecule, whose name gives the bond that breaks after a dash, or as atoms 1 and 2 of its SMILES, and one step's rate isn't a film's etch rate. The functionals' values are def2-TZVPD single points by PySCF 2.15.1, in SMD water unless another continuum is named, on B3LYP-D4's structures, which a learned potential proposed, and with B3LYP-D4's vibrations. Any CCSD(T) is Psi4 1.11's DLPNO, with MP2's correction to the basis limit and ωB97M-V's solvation. The separate reactants are the cluster alone, and the etchant with its waters, each at 1 mol/L but for water, which is pure. Every method's barrier is along the path whose top is the lowest found by ωB97M-V, though it may start from a minimum beside that path, and every method's highest free energy is on that same path, which needn't be the lowest by the other methods. These calculations missed their check against measurements. ωB97M-V's barriers are 13 kJ/mol (17%) off on average for molecules in water, and order 49 of 53 clearly different pairs rightly, but its differences are about as far off as the measured ones are large. Against films' etch rates it's 27 kJ/mol (30%) off for Si, Ge and their compounds, and 44 (54%) too low for metals' oxides. It orders only 24 of 35 clear pairs of films rightly, and wrongly makes nitride faster than silica in dilute HF, and Ge slower than Si in H₂O₂.", "In our oxidations by peroxides, ωB97M-V is on average 14 kJ/mol (about 12% of the barrier) above CCSD(T) at 100 highest saddles whose O–O is over 1.7 Å, by up to 49, but on average level with it at 292 shorter ones. So a barrier with a long O–O is probably too high, and its choice between two mechanisms with unlike O–O lengths is unreliable.", "The products' complex is the lowest oxidised form that was found, which may lie further steps beyond the last saddle."], "members": [{"member": "SiH₂(GeH₃)–GeH₃", "note": "Oxidation in several steps.", "ωB97M-V": 70.4, "PBE0-D3(BJ)": 60.3, "r²SCAN-D4": 41.1, "LC-ωPBE-D3(BJ)": 100.0, "CCSD(T)": 58.9, "ωB97M-V in C-PCM": 61.4}, {"member": "SiH(GeH₃)(OH)–GeH₃", "note": "Oxidation in several steps.", "ωB97M-V": 32.7, "PBE0-D3(BJ)": 42.3, "r²SCAN-D4": 37.6, "LC-ωPBE-D3(BJ)": 55.9, "ωB97M-V in C-PCM": 35.8}, {"member": "Si(GeH₃)(OH)₂–GeH₃", "note": "Oxidation in several steps.", "ωB97M-V": 34.1, "PBE0-D3(BJ)": 44.4, "r²SCAN-D4": 40.2, "LC-ωPBE-D3(BJ)": 53.9, "CCSD(T)": 40.8, "ωB97M-V in C-PCM": 37.6}], "agreement": {"margin": 4.0, "all methods": {"on_each_member's_sign": {"agree": 3, "disagree": 0}, "on_each_pair's_order": {"agree": 0, "disagree": 0, "too_close_to_tell": 3}}, "PBE0-D3(BJ) against ωB97M-V": {"on_each_member's_sign": {"agree": 3, "disagree": 0}, "on_each_pair's_order": {"agree": 2, "disagree": 0, "too_close_to_tell": 1}, "mean_difference": 3.27, "mean_absolute_difference_as_percent_of_the_mean_size": 21.9, "mean_absolute_difference_in_changes_between_members_as_percent_of_their_mean_size": 54.1}, "r²SCAN-D4 against ωB97M-V": {"on_each_member's_sign": {"agree": 3, "disagree": 0}, "on_each_pair's_order": {"agree": 0, "disagree": 0, "too_close_to_tell": 3}, "mean_difference": -6.1, "mean_absolute_difference_as_percent_of_the_mean_size": 29.4, "mean_absolute_difference_in_changes_between_members_as_percent_of_their_mean_size": 93.9}, "LC-ωPBE-D3(BJ) against ωB97M-V": {"on_each_member's_sign": {"agree": 3, "disagree": 0}, "on_each_pair's_order": {"agree": 2, "disagree": 0, "too_close_to_tell": 1}, "mean_difference": 24.2, "mean_absolute_difference_as_percent_of_the_mean_size": 52.9, "mean_absolute_difference_in_changes_between_members_as_percent_of_their_mean_size": 26.0}, "ωB97M-V in C-PCM against ωB97M-V": {"on_each_member's_sign": {"agree": 3, "disagree": 0}, "on_each_pair's_order": {"agree": 2, "disagree": 0, "too_close_to_tell": 1}, "mean_difference": -0.8, "mean_absolute_difference_as_percent_of_the_mean_size": 11.4, "mean_absolute_difference_in_changes_between_members_as_percent_of_their_mean_size": 33.2}, "CCSD(T) against ωB97M-V": {"on_each_member's_sign": {"agree": 2, "disagree": 0}, "on_each_pair's_order": {"agree": 1, "disagree": 0}, "mean_difference": -2.4, "mean_absolute_difference_as_percent_of_the_mean_size": 17.4, "mean_absolute_difference_in_changes_between_members_as_percent_of_their_mean_size": 50.1}}}, {"quantity": "the path's highest free energy above the separate reactants at 25 °C, in kJ/mol", "methods_and_checks": ["Each cluster is a free molecule, whose name gives the bond that breaks after a dash, or as atoms 1 and 2 of its SMILES, and one step's rate isn't a film's etch rate. The functionals' values are def2-TZVPD single points by PySCF 2.15.1, in SMD water unless another continuum is named, on B3LYP-D4's structures, which a learned potential proposed, and with B3LYP-D4's vibrations. Any CCSD(T) is Psi4 1.11's DLPNO, with MP2's correction to the basis limit and ωB97M-V's solvation. The separate reactants are the cluster alone, and the etchant with its waters, each at 1 mol/L but for water, which is pure. Every method's barrier is along the path whose top is the lowest found by ωB97M-V, though it may start from a minimum beside that path, and every method's highest free energy is on that same path, which needn't be the lowest by the other methods. These calculations missed their check against measurements. ωB97M-V's barriers are 13 kJ/mol (17%) off on average for molecules in water, and order 49 of 53 clearly different pairs rightly, but its differences are about as far off as the measured ones are large. Against films' etch rates it's 27 kJ/mol (30%) off for Si, Ge and their compounds, and 44 (54%) too low for metals' oxides. It orders only 24 of 35 clear pairs of films rightly, and wrongly makes nitride faster than silica in dilute HF, and Ge slower than Si in H₂O₂.", "In our oxidations by peroxides, ωB97M-V is on average 14 kJ/mol (about 12% of the barrier) above CCSD(T) at 100 highest saddles whose O–O is over 1.7 Å, by up to 49, but on average level with it at 292 shorter ones. So a barrier with a long O–O is probably too high, and its choice between two mechanisms with unlike O–O lengths is unreliable.", "The products' complex is the lowest oxidised form that was found, which may lie further steps beyond the last saddle."], "members": [{"member": "SiH₂(GeH₃)–GeH₃", "ωB97M-V": 70.4, "PBE0-D3(BJ)": 60.3, "r²SCAN-D4": 41.1, "LC-ωPBE-D3(BJ)": 100.0, "CCSD(T)": 58.9, "ωB97M-V in C-PCM": 61.4}, {"member": "SiH(GeH₃)(OH)–GeH₃", "ωB97M-V": 32.3, "PBE0-D3(BJ)": 37.6, "r²SCAN-D4": 30.7, "LC-ωPBE-D3(BJ)": 55.9, "ωB97M-V in C-PCM": 27.7}, {"member": "Si(GeH₃)(OH)₂–GeH₃", "ωB97M-V": 30.0, "PBE0-D3(BJ)": 34.7, "r²SCAN-D4": 26.5, "LC-ωPBE-D3(BJ)": 53.3, "CCSD(T)": 35.6, "ωB97M-V in C-PCM": 24.7}], "agreement": {"margin": 4.0, "all methods": {"on_each_member's_sign": {"agree": 3, "disagree": 0}, "on_each_pair's_order": {"agree": 2, "disagree": 0, "too_close_to_tell": 1}}, "PBE0-D3(BJ) against ωB97M-V": {"on_each_member's_sign": {"agree": 3, "disagree": 0}, "on_each_pair's_order": {"agree": 2, "disagree": 0, "too_close_to_tell": 1}, "mean_difference": -0.0333, "mean_absolute_difference_as_percent_of_the_mean_size": 15.1, "mean_absolute_difference_in_changes_between_members_as_percent_of_their_mean_size": 38.1}, "r²SCAN-D4 against ωB97M-V": {"on_each_member's_sign": {"agree": 3, "disagree": 0}, "on_each_pair's_order": {"agree": 2, "disagree": 0, "too_close_to_tell": 1}, "mean_difference": -11.5, "mean_absolute_difference_as_percent_of_the_mean_size": 25.9, "mean_absolute_difference_in_changes_between_members_as_percent_of_their_mean_size": 68.6}, "LC-ωPBE-D3(BJ) against ωB97M-V": {"on_each_member's_sign": {"agree": 3, "disagree": 0}, "on_each_pair's_order": {"agree": 2, "disagree": 0, "too_close_to_tell": 1}, "mean_difference": 25.5, "mean_absolute_difference_as_percent_of_the_mean_size": 57.6, "mean_absolute_difference_in_changes_between_members_as_percent_of_their_mean_size": 15.6}, "ωB97M-V in C-PCM against ωB97M-V": {"on_each_member's_sign": {"agree": 3, "disagree": 0}, "on_each_pair's_order": {"agree": 2, "disagree": 0, "too_close_to_tell": 1}, "mean_difference": -6.3, "mean_absolute_difference_as_percent_of_the_mean_size": 14.2, "mean_absolute_difference_in_changes_between_members_as_percent_of_their_mean_size": 10.9}, "CCSD(T) against ωB97M-V": {"on_each_member's_sign": {"agree": 2, "disagree": 0}, "on_each_pair's_order": {"agree": 1, "disagree": 0}, "mean_difference": -2.95, "mean_absolute_difference_as_percent_of_the_mean_size": 17.0, "mean_absolute_difference_in_changes_between_members_as_percent_of_their_mean_size": 42.3}}}]}